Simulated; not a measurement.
{"formula": "BaInNbO5", "space_group": "C2/c", "property": "surface energy and band edges", "of": {"face": "(0 0 1)", "termination": "half a plane of BaInO, with 2 O at 1.19 Å beneath it as cut"}, "method": {"name": "r²SCAN on a slab", "program": "dft"}, "notes": ["The cut leaves half of one plane on each side, and a face that ends in a whole plane can have very different values.", "The slab is bare and stoichiometric. A learned potential (PET-OMat) chose its cut and starting positions, from which r²SCAN relaxed it, with its middle held.", "The remaining notes are on the crystal's structure and ground state.", "In a wide-gap oxide of Ti, V, Nb, Ta, Mo or W, the gap in r²SCAN is typically 0 to 15% below the measured edge of absorption, by our tests."], "caution": "Some of these results are doubtful; see the notes after them.", "structure": {"cell": {"a": 7.225, "b": 9.796, "c": 7.72, "beta": 113.23}, "sites": [["Ba", "4e", 0, 0.3269, 0.25], ["In", "4e", 0, 0.6913, 0.25], ["Nb", "4a", 0, 0, 0], ["O", "4e", 0, 0.0469, 0.25], ["O", "8f", 0.0943, 0.1912, 0.5829], ["O", "8f", 0.2146, 0.4414, 0.9186]], "relaxed_in": "r²SCAN", "starting_structure": "a guess, made by putting other elements into a known structure and scaling its cell", "slab": {"atoms": 64, "thickness_A": 14.2, "surface_cell": {"a": 7.22, "b": 9.8, "gamma": 90.0}}}, "values": {"surface_energy_J_per_m2": null, "ionisation_energy_eV": null, "electron_affinity_eV": null}, "ground_state": {"method": "r²SCAN", "program": "dft", "energy_above_hull_meV_per_atom": 108, "magnetic_order": "none"}, "notes_on_the_results": {"notes": ["More than 3.5 Å below the face, neighbouring atoms move 0.6 Å against each other as the slab relaxes, so it may no longer be a piece of this crystal. So its figures are unreliable, and none is given as a value.", "The cut breaks 8.5 Ba–O (2.70 to 2.77 Å), 5.7 In–O (2.04 to 2.05 Å) and 2.8 Nb–O (1.98 Å) bonds per nm², besides 2.8 Ba–O (3.65 Å) contacts, for the two new faces together."], "on_the_method": {"known_error": "None applies, since it gives no value."}}, "run_times": {"this_property": ["The learned potential PET-OMat, first guess at the structure, which DFT may not use (16 atoms): 17 s on 4 vCPUs (AMD EPYC).", "The learned potential PET-OMat, screening and relaxations of candidate slabs, 3 runs (at most 128 atoms): from 90 s (1 face) to 14 min (14 faces) on 16 vCPUs (AMD EPYC), summing to 17 min.", "r²SCAN relaxation in a fixed cell, 5 runs (cell with vacuum): from 19 s (32 atoms, 9 k-points, 8 steps) to 2.0 min (96 atoms, 6 k-points, 8 steps) on 16 vCPUs, summing to 4.0 min.", "r²SCAN single point, 7 runs: from 8 s (32 atoms, 36 k-points) to 33 s (64 atoms, 4 k-points, cell with vacuum) on 16 vCPUs, summing to 2.4 min.", "r²SCAN single point, 3 runs: from 14 s (16 atoms, 60 k-points) to 40 s (32 atoms, 4 k-points, cell with vacuum) on 4 vCPUs (Intel Xeon), summing to 70 s.", "r²SCAN single point with band energies, 2 runs (cell with vacuum): 21 s (48 atoms, 12 k-points, bands at 20 k-points) and 2.1 min (96 atoms, 9 k-points, bands at 14 k-points) on 16 vCPUs.", "r²SCAN single point with band energies, 2 runs (16 atoms, bands at 1 k-point): 7 s (3×3×3 k-mesh) and 7 s (30 k-points) on 4 vCPUs (Intel Xeon).", "HSE06 single point with band energies (16 atoms, 3×3×3 k-mesh, bands at 2 k-points): 20 s on 16 vCPUs (AMD EPYC).", "HSE06 single point, 2 runs (4 k-points, cell with vacuum): 53 s (32 atoms) and 60 s (64 atoms) on 16 vCPUs.", "Together these used 7.6 vCPU-hours.", "These runs were for 3 cuts of its faces together."]}}